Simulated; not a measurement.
{"material": "Pnma SrH₂(001) on P-4m2 InGaSb₂(001) [zincblende (100)]", "family": "junctions of semiconductors and insulators", "design": {"substrate": "InGaSb2", "film": "SrH2", "fit": 1}, "method": "One abrupt interface between two stoichiometric slabs in vacuum, at 0 K, with the film strained to the substrate. Indices are on the axes of each space group's standard setting. Each crystal was relaxed beforehand in r²SCAN+rVV10 in VASP. The learned potential PET-MAD ranked its faces and endings, and with D3 chose the arrangement, and but for magnetic metals and some other magnets set the film's thinning and inner displacements and each slab's far face, which DFT holds as they are. r²SCAN+rVV10 in our DFT code (PAW, 480 eV, dipole correction) relaxed up to 6 Å on each side of the interface, and the same atoms of each slab alone, for up to three pairs of endings. The values are those of the pair with the highest work of separation less the cost of its two cuts, which is the potential's less what the bare slabs gain in DFT. A further search with PET-MAD and D3 then tried InGaSb₂(001) with endings that keep alternate atoms of a plane, as on a chessboard. Its best pair of endings was relaxed in the same way, with its next if that was within 0.5 J/m², unless the potential put them over 1.5 J/m² behind the first search's best. They're ranked against single points of the first search's leading pair on that build, whose relaxed bare film they use where they share it. In that ranking the cuts' costs are from the bare slabs' DFT energies. Any lead of under 0.4 J/m² then counts as a tie, as does one against a further pair that rests on the cost of a slab whose two faces are unlike. Band edges are those of the unstrained bulk crystals in HSE06, plus any spin–orbit shift, lined up by the atoms' potentials in each slab's middle, and followed to the interface along any field there. The spin–orbit shifts of InGaSb₂ are HSE06's own, on that build. They're how far the whole zone's edges move, against the mean potential, when the coupling is turned on. The spin–orbit shifts of SrH₂ are from r²SCAN in VASP.", "check_against_measurements": {"summary": "The valence offsets were compared with published measurements on 103 pairs, whatever face was measured, and the conduction offsets on 40, many of them derived from measured gaps. They were 0.91 and 0.93 eV off (root mean square). Half of the valence offsets were within 0.38 eV, but 19 missed by over 1 eV, and the worst by 3.9 eV. Sorted afterwards, those with a face that is said to be made neutral by a partly filled plane, or with a warning of a field, did no better than predicting no change, and those with a gap of over 6 eV were about 1.2 eV off. The work and the dipole are unchecked. About a fifth of the library was added after this comparison: most of its magnets, ordered alloys and semimetals, every crystal of over 24 atoms, and those with Pr, Nd or a noble gas.", "properties": {"valence offset": {"bar": "missed, with a mean error in a change of 0.92 eV, against a bar of 0.35 and 1.76 for predicting no change", "least_change_taken_as_resolved": "0.95 eV"}, "conduction offset": {"bar": "missed, with a mean error in a change of 0.70 eV, against a bar of 0.35 and 1.42 for predicting no change", "least_change_taken_as_resolved": "0.95 eV"}}}, "warnings": ["Under this face, InGaSb₂'s ordered cell has planes with unlike shares of In and Ga, where a random alloy's are alike. So its bare levels and the values belong to this ordering and ending, and needn't be the alloy's.", "InGaSb₂ is a small ordered cell, which stands for a crystal whose mixed atoms are usually disordered. Its gap and band edges may differ from a random one's by a few tenths of an eV.", "Nothing tests how far the two crystals would react in time, or whether this interface could be grown. Other faces, endings or oxygen contents can give very different values."], "caution": "Some of these results are doubtful; see the notes after them.", "substrate": {"formula": "InGaSb2", "space_group": "P-4m2", "lattice_lengths_A": [4.445, 4.445, 6.388], "face": "(001)", "cells_in_the_ending": 2, "outer_planes_before_relaxing": "Ga, Sb₂ at 1.5 Å", "on_the_relaxed_bare_face": "each element's outermost atom lies at a depth of 0.0 Å for Sb, 0.0 Å for Ga and 1.8 Å for In", "hse06_gap_eV": 0.08, "r2scan_rvv10_gap_without_spin_orbit_coupling_eV": 0.06, "spin_orbit_coupling_included": true, "bare_ionisation_energy_eV": 4.34, "bare_electron_affinity_eV": 4.26}, "film": {"formula": "SrH2", "space_group": "Pnma", "lattice_lengths_A": [6.319, 3.831, 7.287], "face": "(001)", "cells_in_the_ending": 1, "outer_planes_before_relaxing": "H, Sr at 0.5 Å, H at 0.8 Å, H at 1.8 Å", "on_the_relaxed_bare_face": "each element's outermost atom lies at a depth of 0.0 Å for H and 0.4 Å for Sr", "note": "The lattice lengths are the unstrained crystal's, and the bare levels the strained film's.", "hse06_gap_eV": 4.14, "r2scan_rvv10_gap_without_spin_orbit_coupling_eV": 3.66, "spin_orbit_coupling_included": true, "bare_ionisation_energy_eV": 4.94, "bare_electron_affinity_eV": 0.8}, "fit": "5 cells of SrH₂(001) on 6 of InGaSb₂(001), with [100] along [110], in 118.5 Å² and 246 atoms; the film is strained by −0.5% and −1.6% in the plane and +0.7% along its normal", "values": {"valence_offset_eV": -2.83, "conduction_offset_eV": 1.23, "work_of_separation_J_per_m2": null, "shortest_distance_across_A": 1.69, "interface_dipole_eV": null, "alignment": "straddling (type I), with the lower conduction edge in InGaSb₂ and the higher valence edge in InGaSb₂"}, "standard_errors": {"work_of_separation_J_per_m2": null, "valence_offset_eV": 0.3, "conduction_offset_eV": 0.3, "interface_dipole_eV": null, "shortest_distance_across_A": 0.13}, "definitions": {"valence_offset_eV": "The film's valence edge less the substrate's.", "conduction_offset_eV": "The film's conduction edge less the substrate's.", "work_of_separation_J_per_m2": "The energy to part the interface into two relaxed slabs, with the film still strained.", "shortest_distance_across_A": "The shortest distance between an atom of the substrate and one of the film.", "interface_dipole_eV": "How far joining raises the film's levels against the substrate's, from where a common vacuum level puts them.", "standard_errors": "Rough allowances for tied endings, a field in a slab, charge in r²SCAN's bands or a semimetal's gap on the k-mesh. They aren't statistical, and leave out the method's own error."}, "search": ["InGaSb₂(001) is made neutral by a partly filled outer plane, and ends, before relaxing and in 2 cells of its face, in Ga, Sb₂ at 1.5 Å", "SrH₂ ends, before relaxing and in one cell of its face, in H, Sr at 0.5 Å, H at 0.8 Å, H at 1.8 Å", "InGaSb₂'s indices are on its ordered cell's axes, and its (001) is the (100) face of its parent zincblende"], "other_endings": null, "bonding": "shortest distance across 1.69 Å (H–Ga, the film's atom first); contacts within 1.17 times their covalent radii and 0.7 Å of both atoms' shortest: H–Ga 5.1 per nm² at 1.69–1.77 Å, Sr–Sb 8.4 per nm² at 3.13–3.77 Å", "structure": {"cell_A": [[4.445, 4.445, 0.0], [-13.334, 13.334, 0.0], [0.0, 0.0, 56.0]], "symbols": "Ga Sb Sb In In Sb Sb Ga Ga Sb Sb In In Sb Sb Ga Ga Sb Sb In In Sb Sb Ga Ga Sb Sb In In Sb Sb Ga Ga Sb Sb In In Sb Sb Ga Ga Sb Sb In In Sb Sb Ga Ga Sb Sb In In Sb Sb Ga Ga Sb Sb In In Sb Sb Ga Ga Sb Sb In In Sb Sb Ga Ga Sb Sb In In Sb Sb Ga Ga Sb Sb In In Sb Sb Ga Ga Sb Sb In In Sb Sb Ga H Sr H H Sr H H Sr H H Sr H H Sr H H Sr H H Sr H H Sr H H Sr H H Sr H H Sr H H Sr H H Sr H H Sr H H Sr H H Sr H H Sr H H Sr H H Sr H H Sr H H Sr H H Sr H H Sr H H Sr H H Sr H H Sr H H Sr H H Sr H H Sr H H Sr H H Sr H H Sr H H Sr H H Sr H H Sr H H Sr H H Sr H H Sr H H Sr H H Sr H H Sr H H Sr H H Sr H H Sr H H Sr H H Sr H H Sr H H Sr H H Sr H H Sr H", "substrate_atoms": 96, "positions_from_the_learned_potential_A": [[-2.22, 6.67, 7.13], [2.22, 4.73, 7.14], [-2.22, 4.17, 7.13], [0.0, 0.0, 8.92], [-0.0, 4.45, 8.92], [-0.0, 6.67, 10.65], [0.01, 2.23, 10.65], [-2.22, 6.67, 12.12], [-2.22, 2.22, 12.12], [2.22, 4.44, 13.61], [-2.22, 4.44, 13.61], [0.0, 0.0, 15.32], [-0.0, 4.44, 15.32], [0.0, 6.67, 17.02], [-0.0, 2.22, 17.02], [-2.22, 6.67, 18.51], [-2.22, 2.22, 18.51], [2.22, 4.44, 20.0], [-2.22, 4.44, 20.0], [0.0, 0.0, 21.7], [-0.0, 4.44, 21.7], [0.0, 6.67, 23.41], [-0.0, 2.22, 23.41], [-2.22, 6.67, 24.9], [-2.22, 2.22, 24.9], [2.24, 4.43, 26.4], [-2.26, 4.46, 26.44], [-8.86, 17.7, 28.12], [0.02, 4.42, 28.12], [-0.07, 6.63, 29.89], [0.3, 2.16, 29.79], [-2.1, 2.37, 30.94], [-6.67, 11.11, 7.13], [-2.22, 9.17, 7.14], [-6.66, 8.61, 7.13], [-4.44, 4.45, 8.92], [-4.44, 8.89, 8.92], [-4.45, 11.12, 10.65], [-4.44, 6.67, 10.65], [-6.67, 11.11, 12.12], [-2.22, 11.11, 12.12], [-2.22, 8.89, 13.61], [-6.67, 8.89, 13.61], [-4.44, 4.44, 15.32], [-4.44, 8.89, 15.32], [-4.44, 11.11, 17.02], [-4.44, 6.67, 17.02], [-6.67, 11.11, 18.51], [-2.22, 11.11, 18.51], [-2.22, 8.89, 20.0], [-6.67, 8.89, 20.0], [-4.44, 4.44, 21.7], [-4.44, 8.89, 21.7], [-4.44, 11.11, 23.41], [-4.44, 6.67, 23.41], [-6.67, 11.11, 24.9], [-2.22, 11.11, 24.9], [-2.26, 8.9, 26.44], [-6.6, 8.88, 26.33], [-0.06, 8.94, 28.21], [-4.5, 8.94, 28.2], [-4.9, 11.3, 29.81], [-4.56, 6.76, 29.99], [-7.02, 7.23, 30.95], [2.22, 2.22, 7.13], [-6.67, 13.62, 7.14], [-11.11, 13.06, 7.13], [-8.89, 8.89, 8.92], [-8.89, 13.34, 8.92], [-8.89, 15.56, 10.65], [-8.88, 11.11, 10.65], [-11.11, 15.56, 12.12], [-11.11, 11.11, 12.12], [-6.67, 13.33, 13.61], [-11.11, 13.33, 13.61], [-8.89, 8.89, 15.32], [-8.89, 13.33, 15.32], [-8.89, 15.56, 17.02], [-8.89, 11.11, 17.02], [-11.11, 15.56, 18.51], [-11.11, 11.11, 18.51], [-6.67, 13.33, 20.0], [-11.11, 13.33, 20.0], [-8.89, 8.89, 21.7], [-8.89, 13.33, 21.7], [-8.89, 15.56, 23.41], [-8.89, 11.11, 23.41], [-11.11, 15.56, 24.9], [-11.11, 11.11, 24.9], [-6.72, 13.33, 26.27], [-11.11, 13.34, 26.36], [-4.48, 13.24, 27.85], [-8.87, 13.35, 28.02], [-8.7, 15.45, 29.85], [-8.48, 10.99, 29.44], [-10.67, 11.02, 30.8], [-0.85, 2.87, 48.87], [-3.15, 3.23, 48.49], [-0.4, 5.98, 48.41], [2.11, 5.82, 47.22], [0.42, 4.13, 47.05], [-2.18, 4.2, 46.45], [0.06, 6.43, 45.43], [-1.79, 1.93, 44.97], [-0.06, 3.65, 44.67], [-2.69, 3.69, 43.65], [-0.98, 5.4, 43.33], [1.63, 5.35, 42.86], [-0.59, 3.13, 41.8], [1.24, 7.62, 41.34], [-0.47, 5.91, 41.02], [2.15, 5.87, 39.98], [0.44, 4.16, 39.66], [-2.17, 4.21, 39.2], [0.05, 6.43, 38.13], [-1.78, 1.93, 37.67], [-0.07, 3.65, 37.35], [-2.71, 3.67, 36.38], [-0.99, 5.38, 36.04], [1.64, 5.39, 35.54], [-0.7, 3.22, 34.6], [1.22, 7.58, 34.1], [-0.45, 5.86, 33.73], [2.24, 5.85, 32.38], [0.39, 4.09, 32.41], [-2.06, 3.8, 31.89], [-3.52, 5.53, 48.87], [-5.82, 5.89, 48.49], [-3.07, 8.65, 48.41], [-0.56, 8.49, 47.22], [-2.25, 6.79, 47.05], [-4.85, 6.87, 46.45], [-2.61, 9.1, 45.43], [-4.45, 4.59, 44.97], [-2.73, 6.32, 44.67], [-5.36, 6.35, 43.65], [-3.64, 8.07, 43.33], [-1.03, 8.01, 42.86], [-3.26, 5.79, 41.8], [-1.42, 10.29, 41.34], [-3.14, 8.58, 41.02], [-0.51, 8.54, 39.98], [-2.23, 6.82, 39.66], [-4.84, 6.88, 39.2], [-2.61, 9.1, 38.13], [-4.45, 4.6, 37.67], [-2.74, 6.31, 37.35], [-5.35, 6.38, 36.39], [-3.64, 8.05, 35.97], [-1.02, 7.99, 35.6], [-3.13, 5.65, 34.63], [-5.75, 5.78, 34.15], [-2.97, 8.71, 33.77], [-0.51, 8.49, 32.8], [-2.26, 6.8, 32.5], [-4.45, 7.19, 33.04], [-6.19, 8.2, 48.87], [-8.48, 8.56, 48.49], [-5.73, 11.31, 48.41], [-3.22, 11.16, 47.22], [-4.92, 9.46, 47.05], [-7.51, 9.53, 46.45], [-5.28, 11.77, 45.43], [-7.12, 7.26, 44.97], [-5.4, 8.98, 44.67], [-8.03, 9.02, 43.65], [-6.31, 10.73, 43.33], [-3.7, 10.68, 42.86], [-5.92, 8.46, 41.8], [-4.09, 12.96, 41.34], [-5.81, 11.24, 41.02], [-3.18, 11.2, 39.98], [-4.89, 9.49, 39.66], [-7.5, 9.54, 39.2], [-5.28, 11.76, 38.13], [-7.12, 7.27, 37.67], [-5.4, 8.98, 37.35], [-8.06, 9.03, 36.26], [-6.31, 10.74, 35.96], [-3.71, 10.76, 35.44], [-6.03, 8.63, 34.54], [-8.46, 8.48, 33.93], [-5.76, 11.29, 33.52], [-2.9, 10.97, 32.5], [-4.79, 9.32, 32.42], [-7.09, 8.75, 31.72], [-8.85, 10.87, 48.87], [-11.15, 11.23, 48.49], [-8.4, 13.98, 48.41], [-5.89, 13.82, 47.22], [-7.58, 12.13, 47.05], [-10.18, 12.2, 46.45], [-7.94, 14.44, 45.43], [-9.79, 9.93, 44.97], [-8.06, 11.65, 44.67], [-10.69, 11.69, 43.65], [-8.98, 13.4, 43.33], [-6.37, 13.35, 42.86], [-8.59, 11.13, 41.8], [-6.76, 15.63, 41.34], [-8.47, 13.91, 41.02], [-5.85, 13.87, 39.98], [-7.56, 12.16, 39.66], [-10.17, 12.21, 39.2], [-7.95, 14.43, 38.13], [-9.78, 9.93, 37.67], [-8.07, 11.65, 37.35], [-10.67, 11.66, 36.33], [-9.01, 13.4, 36.0], [-6.34, 13.35, 35.38], [-8.57, 11.01, 34.21], [-6.87, 15.63, 34.07], [-8.52, 13.85, 33.64], [-6.06, 14.25, 32.1], [-7.53, 12.24, 32.18], [-10.39, 12.24, 31.98], [-11.52, 13.53, 48.87], [-0.48, 0.56, 48.49], [2.27, 3.31, 48.41], [-8.56, 16.49, 47.22], [-10.25, 14.79, 47.05], [0.49, 1.53, 46.45], [2.72, 3.77, 45.43], [-12.45, 12.59, 44.97], [-10.73, 14.32, 44.67], [-0.03, 1.02, 43.65], [1.69, 2.73, 43.33], [-9.03, 16.01, 42.86], [-11.26, 13.79, 41.8], [3.91, 4.96, 41.34], [2.19, 3.24, 41.02], [-8.51, 16.54, 39.98], [-10.23, 14.82, 39.66], [0.5, 1.54, 39.2], [2.72, 3.76, 38.13], [-12.45, 12.6, 37.67], [-10.74, 14.31, 37.35], [-0.02, 1.03, 36.39], [1.66, 2.73, 36.01], [-9.04, 15.96, 35.63], [-11.21, 13.7, 34.65], [3.89, 4.97, 34.14], [2.2, 3.43, 33.77], [-8.69, 16.48, 32.92], [-10.45, 14.85, 32.49], [0.67, 1.86, 32.83]], "relaxed_positions_A": [[-2.22, 6.67, 7.13], [2.22, 4.73, 7.14], [-2.22, 4.17, 7.13], [0.0, 0.0, 8.92], [0.0, 4.45, 8.92], [-0.0, 6.67, 10.65], [0.01, 2.23, 10.65], [-2.22, 6.67, 12.12], [-2.22, 2.22, 12.12], [2.22, 4.44, 13.61], [-2.22, 4.44, 13.61], [0.0, 0.0, 15.32], [0.0, 4.44, 15.32], [0.0, 6.67, 17.02], [0.0, 2.22, 17.02], [-2.22, 6.67, 18.51], [-2.22, 2.22, 18.51], [2.22, 4.44, 20.0], [-2.22, 4.44, 20.0], [0.0, 0.0, 21.7], [0.0, 4.44, 21.7], [0.0, 6.67, 23.41], [0.0, 2.22, 23.41], [-2.22, 6.67, 24.9], [-2.22, 2.22, 24.9], [2.23, 4.43, 26.4], [-2.26, 4.46, 26.45], [-8.86, 17.7, 28.1], [0.02, 4.42, 28.11], [-0.07, 6.63, 29.9], [0.29, 2.15, 29.8], [-2.1, 2.38, 30.92], [-6.67, 11.11, 7.13], [-2.22, 9.17, 7.14], [-6.66, 8.61, 7.13], [-4.44, 4.45, 8.92], [-4.44, 8.89, 8.92], [-4.45, 11.12, 10.65], [-4.44, 6.67, 10.65], [-6.67, 11.11, 12.12], [-2.22, 11.11, 12.12], [-2.22, 8.89, 13.61], [-6.67, 8.89, 13.61], [-4.44, 4.44, 15.32], [-4.44, 8.89, 15.32], [-4.44, 11.11, 17.02], [-4.44, 6.67, 17.02], [-6.67, 11.11, 18.51], [-2.22, 11.11, 18.51], [-2.22, 8.89, 20.0], [-6.67, 8.89, 20.0], [-4.44, 4.44, 21.7], [-4.44, 8.89, 21.7], [-4.44, 11.11, 23.41], [-4.44, 6.67, 23.41], [-6.67, 11.11, 24.9], [-2.22, 11.11, 24.9], [-2.26, 8.9, 26.45], [-6.6, 8.87, 26.34], [-0.06, 8.94, 28.21], [-4.49, 8.94, 28.2], [-4.88, 11.31, 29.81], [-4.54, 6.76, 30.0], [-7.0, 7.23, 30.93], [2.22, 2.22, 7.13], [-6.67, 13.62, 7.14], [-11.11, 13.06, 7.13], [-8.89, 8.89, 8.92], [-8.89, 13.34, 8.92], [-8.89, 15.56, 10.65], [-8.88, 11.11, 10.65], [-11.11, 15.56, 12.12], [-11.11, 11.11, 12.12], [-6.67, 13.33, 13.61], [-11.11, 13.33, 13.61], [-8.89, 8.89, 15.32], [-8.89, 13.33, 15.32], [-8.89, 15.56, 17.02], [-8.89, 11.11, 17.02], [-11.11, 15.56, 18.51], [-11.11, 11.11, 18.51], [-6.67, 13.33, 20.0], [-11.11, 13.33, 20.0], [-8.89, 8.89, 21.7], [-8.89, 13.33, 21.7], [-8.89, 15.56, 23.41], [-8.89, 11.11, 23.41], [-11.11, 15.56, 24.9], [-11.11, 11.11, 24.9], [-6.73, 13.34, 26.27], [-11.11, 13.34, 26.37], [-4.48, 13.23, 27.83], [-8.87, 13.35, 28.03], [-8.72, 15.47, 29.87], [-8.51, 10.97, 29.44], [-10.69, 11.02, 30.8], [-0.86, 2.86, 48.9], [-3.15, 3.22, 48.51], [-0.4, 5.98, 48.43], [2.11, 5.82, 47.25], [0.41, 4.13, 47.07], [-2.18, 4.2, 46.47], [0.05, 6.43, 45.45], [-1.79, 1.92, 44.99], [-0.07, 3.65, 44.7], [-2.7, 3.68, 43.67], [-0.98, 5.4, 43.35], [1.63, 5.34, 42.88], [-0.59, 3.12, 41.82], [1.24, 7.62, 41.36], [-0.48, 5.91, 41.04], [2.15, 5.87, 40.0], [0.44, 4.15, 39.68], [-2.17, 4.21, 39.22], [0.05, 6.43, 38.15], [-1.79, 1.93, 37.69], [-0.07, 3.65, 37.37], [-2.72, 3.66, 36.38], [-1.0, 5.37, 36.04], [1.63, 5.38, 35.56], [-0.7, 3.21, 34.62], [1.22, 7.58, 34.09], [-0.44, 5.85, 33.72], [2.25, 5.88, 32.37], [0.4, 4.1, 32.39], [-2.06, 3.8, 31.87], [-3.52, 5.53, 48.9], [-5.82, 5.89, 48.51], [-3.07, 8.65, 48.43], [-0.56, 8.49, 47.25], [-2.25, 6.79, 47.07], [-4.85, 6.86, 46.47], [-2.61, 9.1, 45.45], [-4.46, 4.59, 44.99], [-2.73, 6.31, 44.7], [-5.36, 6.35, 43.67], [-3.65, 8.07, 43.35], [-1.04, 8.01, 42.88], [-3.26, 5.79, 41.82], [-1.43, 10.29, 41.36], [-3.14, 8.57, 41.04], [-0.52, 8.54, 40.0], [-2.23, 6.82, 39.68], [-4.84, 6.88, 39.22], [-2.62, 9.1, 38.15], [-4.45, 4.6, 37.69], [-2.74, 6.31, 37.37], [-5.35, 6.38, 36.39], [-3.65, 8.04, 35.94], [-1.03, 7.98, 35.6], [-3.12, 5.65, 34.64], [-5.75, 5.77, 34.16], [-2.96, 8.72, 33.73], [-0.5, 8.5, 32.79], [-2.25, 6.8, 32.49], [-4.43, 7.22, 33.14], [-6.19, 8.2, 48.9], [-8.49, 8.56, 48.51], [-5.74, 11.31, 48.43], [-3.23, 11.16, 47.25], [-4.92, 9.46, 47.07], [-7.52, 9.53, 46.47], [-5.28, 11.77, 45.45], [-7.12, 7.26, 44.99], [-5.4, 8.98, 44.7], [-8.03, 9.02, 43.67], [-6.31, 10.73, 43.35], [-3.7, 10.68, 42.88], [-5.93, 8.46, 41.82], [-4.1, 12.96, 41.36], [-5.81, 11.24, 41.04], [-3.18, 11.2, 40.0], [-4.9, 9.49, 39.68], [-7.51, 9.54, 39.22], [-5.28, 11.76, 38.15], [-7.12, 7.26, 37.69], [-5.41, 8.98, 37.37], [-8.07, 9.03, 36.26], [-6.32, 10.75, 35.95], [-3.72, 10.74, 35.45], [-6.04, 8.63, 34.55], [-8.47, 8.49, 33.91], [-5.77, 11.3, 33.5], [-2.87, 10.98, 32.48], [-4.79, 9.32, 32.41], [-7.07, 8.74, 31.68], [-8.86, 10.87, 48.9], [-11.15, 11.22, 48.51], [-8.4, 13.98, 48.43], [-5.89, 13.82, 47.25], [-7.59, 12.13, 47.07], [-10.18, 12.2, 46.47], [-7.95, 14.43, 45.45], [-9.79, 9.92, 44.99], [-8.07, 11.65, 44.7], [-10.7, 11.68, 43.67], [-8.98, 13.4, 43.35], [-6.37, 13.35, 42.88], [-8.59, 11.13, 41.82], [-6.76, 15.62, 41.36], [-8.48, 13.91, 41.04], [-5.85, 13.87, 40.0], [-7.56, 12.15, 39.68], [-10.17, 12.21, 39.22], [-7.95, 14.43, 38.15], [-9.79, 9.93, 37.69], [-8.07, 11.65, 37.37], [-10.67, 11.65, 36.33], [-9.01, 13.4, 36.0], [-6.36, 13.35, 35.41], [-8.57, 11.02, 34.22], [-6.87, 15.64, 34.07], [-8.51, 13.84, 33.62], [-6.07, 14.27, 32.09], [-7.53, 12.26, 32.12], [-10.41, 12.25, 31.96], [-11.52, 13.53, 48.9], [-0.49, 0.56, 48.51], [2.26, 3.31, 48.43], [-8.56, 16.49, 47.25], [-10.25, 14.79, 47.07], [0.48, 1.53, 46.47], [2.72, 3.77, 45.45], [-12.46, 12.59, 44.99], [-10.73, 14.31, 44.7], [-0.03, 1.02, 43.67], [1.69, 2.73, 43.35], [-9.04, 16.01, 42.88], [-11.26, 13.79, 41.82], [3.91, 4.96, 41.36], [2.19, 3.24, 41.04], [-8.52, 16.54, 40.0], [-10.23, 14.82, 39.68], [0.49, 1.54, 39.22], [2.72, 3.76, 38.15], [-12.45, 12.6, 37.69], [-10.74, 14.31, 37.37], [-0.02, 1.02, 36.4], [1.65, 2.73, 35.99], [-9.04, 15.96, 35.63], [-11.21, 13.71, 34.67], [3.88, 4.96, 34.15], [2.2, 3.44, 33.74], [-8.68, 16.49, 32.93], [-10.47, 14.84, 32.48], [0.67, 1.88, 32.9]], "largest_force_eV_per_A": 0.044}, "notes_on_the_results": {"warnings": ["InGaSb₂'s bare levels, and so the dipole, are those of its partly filled plane, and may be far from a real surface's. So may the line-up, where the crystals hardly bond.", "Spin–orbit coupling may close or invert InGaSb₂'s gap, so its edges may be out by a few tenths of an eV.", "The joined cell has rearranged, moving an atom of H in SrH₂ by 1.4 Å, and another search could end elsewhere.", "Alone, the slab of InGaSb₂ has rearranged, moving an atom of Ga by 1.4 Å. Its bare levels are that slab's, and the work is measured against it.", "Another arrangement ties with the reported one, so its values could have come first.", "The comparison with measurements had no search of the whole zone, and took every spin–orbit shift from r²SCAN, so it doesn't test how the edges of InGaSb₂ and SrH₂ are found here."], "why_null": "Values of other_endings, work_of_separation_J_per_m2 and interface_dipole_eV that aren't known to be sound are left out."}, "run_times": ["structure search with the learned potential PET-MAD and D3 (246 atoms): 540 s on 16 vCPUs (AMD EPYC).", "r²SCAN+rVV10 potentials and edges of a bulk crystal in our DFT code, 2 runs (4 to 12 atoms): 4 to 6 s each on 16 vCPUs (AMD EPYC, Intel Xeon).", "HSE06 band edges of a bulk crystal in our DFT code, 2 runs (4 to 12 atoms): 5 to 6 s each on 16 vCPUs (AMD EPYC).", "r²SCAN+rVV10 relaxation of a slab in our DFT code, 5 runs (96 to 246 atoms): 168 to 1,681 s each on 16 vCPUs (AMD EPYC, Intel Xeon).", "r²SCAN+rVV10 single point of a slab in our DFT code, 5 runs (96 to 246 atoms): 56 to 584 s each on 16 vCPUs (AMD EPYC).", "structure search with the learned potential PET-MAD and D3 (246 atoms): 396 s on 16 vCPUs (AMD EPYC).", "r²SCAN+rVV10 single point of a slab in our DFT code, 3 runs (246 atoms): 196 to 301 s each on 32 vCPUs (AMD EPYC).", "r²SCAN+rVV10 single point of a slab in our DFT code, 3 runs (96 atoms): 137 to 353 s each on 16 vCPUs (AMD EPYC, Intel Xeon).", "r²SCAN+rVV10 single point of a slab in our DFT code (150 atoms): 99 s on 8 vCPUs (AMD EPYC).", "potentials and band edges of a bulk crystal in our DFT code, in r²SCAN+rVV10, 2 runs (4 to 12 atoms): 6 to 9 s each on 16 vCPUs (AMD EPYC, Intel Xeon).", "r²SCAN+rVV10 relaxation of a slab in our DFT code, 4 runs (96 to 246 atoms): 419 to 664 s each on 32 vCPUs (AMD EPYC, Intel Xeon).", "energies of bare slabs, with their faces cut and relaxed, in the learned potential PET-MAD with D3, 2 runs (96 atoms): 27 s each on 4 vCPUs (Intel Xeon).", "HSE06 band edges of InGaSb₂, at listed points and over the zone, in our DFT code (4 atoms): 8 s on 16 vCPUs (AMD EPYC).", "HSE06 band edges of InGaSb₂ over the zone, without and with spin–orbit coupling, each started from r²SCAN, in our DFT code (4 atoms): 70 s on 16 vCPUs (Intel Xeon).", "HSE06 band edges of SrH₂, at listed points and over the zone, in our DFT code (12 atoms): 14 s on 16 vCPUs (AMD EPYC)."]}